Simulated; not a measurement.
{"capacitor": "A film of polar (Pca2₁) Hf₀.₅Zr₀.₅O₂ (111), 6 cation planes thick, at the polar bulk's lattice, between Ru(0001) electrodes, polarised upwards, with one added H atom just under cation plane 3 (by its place in the cubic fluorite)", "model": "It's a periodic stack at 0 K, which starts as one domain with abrupt, coherent interfaces, though the search may move their outermost anions. One slab of the electrode joins the film's top to the next image's bottom, which shorts the capacitor. The cell's area is 45.3 Å², each plane has 4 of the film's cations, and the electrodes are strained onto it. The alloy is one ordered arrangement, with the same composition in every layer, so its gap can differ from a random alloy's. Unless a change is named, the film starts stoichiometric, with each face ending in a whole plane of O, one for each outermost cation. Its polar axis is at about 55° to its normal. Polarisation is counted from the cubic fluorite's, with every O kept between its two planes of cations.", "method": "Plane-wave PAW DFT in VASP 6.6.1 at 520 eV, with 4 irreducible k-points, Gaussian smearing of 0.15 eV and no spin. For each face the learned potential PET-MAD proposed structures, from a basin-hopping search of the registry and the outermost atoms' places, at one orientation of the electrode. Where it found several low ones, they were ranked by three DFT steps each, in a film of 4 cation planes whose middle was held as in the bulk. The whole stack's atoms and its third cell vector were then relaxed in r²SCAN+rVV10, with PET-MAD proposing the steps. Every other method is a single point on that structure. In that relaxed stack PET-MAD tried 24 places for the atom. After three DFT steps its best starts had 0.00 eV and 0.00 eV over the one that was relaxed in r²SCAN+rVV10, as a neutral cell. The defect repeats every 45 Å² (2.2×10¹⁴ cm⁻²), with its nearest image 7.1 Å away. A defect can trade electrons with the electrodes, and a charged one is then a sheet of charge, which can cost more than a dilute one would. The H comes from H₂ at 0 K, with no zero-point energy or correction of the molecule's binding. Where atoms took each other's sites, the defect is given where it ended. The bands' shifts are those of the electrostatic potential at the cations. A barrier is the distance from the Fermi level to the film's band edge, extrapolated to its outermost cations along the straight line of the electrostatic potential at its middle's atoms, whose slope is the field. In a polar (001) fluorite that line is fitted with a tail from each face, which falls to 31% a plane, so its field is the one that the middle would have without the faces' distortions. r²SCAN+rVV10's edges are those of a crystal that repeats the film's middle, on a Γ-centred mesh and without spin–orbit coupling. A layer's offset is null where it lacks a fifth or more of the bulk's anions.", "known_errors": "These energies have no measured values to be checked against. Faces of nearly the same energy can have very different barriers, and the search can miss a lower one. Between HfO₂, Hf₀.₅Zr₀.₅O₂ and ZrO₂ on one electrode, beyond the usual shift between those films, 30% of the barriers differed by over 0.25 eV (14% of their mean), and the worst by 2.5 eV, which can reverse the change on switching. So such a difference may come from the face that was found, and not from the film or electrode.", "numerical_checks": "The relaxation took 5 DFT points, and left a largest force of 0.021 eV/Å. A single point with spin, repeated with a tighter tolerance as it hadn't settled, ended with no moment over 0.05 µB.", "the_film's_bulk": {"lattice": "stress-free", "atoms_in_its_cell": 12, "that_cell's_r²SCAN+rVV10_edges_A": [5.245, 5.035, 5.057], "angles_deg": [90.0, 90.0, 90.0], "gaps_eV": {"r²SCAN+rVV10": 4.59, "PBEsol": 4.03, "LDA": 3.97, "RPBE": 4.14, "TASK": 5.33, "HSE06": 5.75}, "the_polar_phase's_r²SCAN+rVV10_polarisation_across_the_film_uC_per_cm2": 31.9, "its_PBEsol_optical_permittivity": 5.31}, "the_electrodes": {"crystal": "hcp Ru", "face": "Ru(0001)", "r²SCAN+rVV10_bulk_a_b_c_A": [2.699, 2.699, 4.255], "principal_strains_to_fit_the_film_percent": [2.6, -0.1], "atomic_planes": 6, "atoms_in_its_first_plane": {"Ru": 7}}, "energy_to_make_it_eV": {"r²SCAN+rVV10": 0.92, "PBEsol": 0.76, "LDA": 0.63, "RPBE": 1.12, "the_methods_agree_in_sign": "yes", "PBEsol_on_a_finer_k-mesh": 0.77}, "without_the_defect": {"outcome": "It stays polar, with 109% of the bulk's polarisation across its middle.", "r²SCAN+rVV10_barriers_at_the_bottom_and_top_eV": {"for_electrons": [1.82, 2.02], "for_holes": [2.77, 2.56]}, "r²SCAN+rVV10_upward_field_MV_per_cm": 1.4}, "r²SCAN+rVV10_surroundings": {"the_moved_or_added_atom": {"height_above_the_bottom_cation_plane_A": 4.41, "its_nearest_atoms_A": "O 0.97; O 1.98; O 2.21; Hf 2.42; O 2.42; Hf 2.46; O 2.51; O 2.58", "Bader_charge_e": 0.59}, "electrons_that_the_electrode's_own_atoms_gain_at_the_bottom_and_top_by_Bader": [0.19, 0.13], "cation_planes_from_the_bottom": {"height_A": [0.0, 2.97, 6.04, 8.99, 11.93, 14.86], "cations'_offset_above_their_layer's_anions_A": [0.09, 0.12, 0.23, 0.22, 0.22, 0.28], "that_offset_in_the_bulk_A": [0.17, 0.17, 0.17, 0.17, 0.17, 0.17], "states_at_the_Fermi_level_per_eV_and_cation": [0.093, 0.0064, 0.0003, 0.00041, 0.0072, 0.14], "cations'_mean_Bader_charge_e": [2.55, 2.66, 2.66, 2.67, 2.67, 2.49], "that_offset_without_the_defect_A": [0.16, 0.19, 0.18, 0.18, 0.18, 0.23], "the_defect's_shift_of_the_bands_against_the_Fermi_level_eV": [-0.18, -0.47, -0.62, -0.42, -0.22, -0.04]}}, "r²SCAN+rVV10_structure": {"formula": "O48Hf12Zr12Ru42H1", "cell_A": [[-3.486, 6.227, 0.0], [-7.27, 0.0, 0.0], [1.625, 1.474, 30.871]], "only_these_atoms_are_printed": "those within 4.5 Å of the defect", "atoms_x_y_z_A": "O -3.52 2.00 0.59; O -6.92 2.92 1.08; O -4.59 3.75 2.08; O -6.80 6.20 2.14; O -1.85 3.21 2.34; Hf -3.51 1.99 2.70; O -5.45 1.19 2.91; Zr -7.30 2.09 2.95; Zr -8.67 5.29 3.07; Hf -5.16 5.35 3.17; O -6.94 4.12 3.63; O -1.81 1.24 3.92; O -3.21 5.14 4.01; H -5.09 2.78 4.41; O -4.17 2.58 4.68; O -8.10 5.85 5.10; O -6.80 2.13 5.18; O -5.35 5.32 5.33; O -9.01 3.29 5.77; Hf -7.05 4.17 5.86; Zr -3.49 4.29 6.01; Zr -1.43 1.19 6.04; Hf -5.21 1.20 6.24; O -6.96 0.03 6.59; O -5.21 3.32 6.86; O -3.24 1.05 6.93; O -3.04 4.26 8.13; O -5.37 1.22 8.32"}, "run_times": ["r²SCAN+rVV10 relaxation of the film's bulk crystal in VASP (12 atoms): 830 s on 32 vCPUs (AMD EPYC).", "r²SCAN+rVV10, PBEsol, LDA, RPBE, TASK band edges of the film's bulk crystal in VASP (12 atoms): 117 s on 32 vCPUs (AMD EPYC).", "HSE06 band edges of the film's bulk crystal in VASP (12 atoms): 3,415 s on 32 vCPUs (AMD EPYC).", "r²SCAN+rVV10 Berry phases and PBEsol optical permittivity of the film's bulk crystal in VASP (12 atoms): 938 s on 32 vCPUs (AMD EPYC).", "r²SCAN+rVV10 relaxation of an electrode's bulk crystal in VASP (2 atoms): 217 s on 16 vCPUs (AMD EPYC).", "r²SCAN+rVV10 relaxation and single points of a molecule in VASP (2 atoms): 117 s on 16 vCPUs (AMD EPYC).", "search for an interface's structure with the learned potential PET-MAD, 2 runs (78 atoms): 348 to 415 s each on 32 vCPUs (AMD EPYC).", "first relaxation of a capacitor with the learned potential PET-MAD, 5 runs (90 to 114 atoms): 17 to 27 s each on 8 vCPUs (AMD EPYC, Intel Xeon).", "r²SCAN+rVV10 relaxation of a capacitor in VASP, with steps from PET-MAD, 8 runs (90 to 115 atoms): 1,007 to 2,437 s each on 32 vCPUs (AMD EPYC, Intel Xeon).", "search for a defect's site with the learned potential PET-MAD (114 atoms): 84 s on 32 vCPUs (Intel Xeon).", "r²SCAN+rVV10 single point of a capacitor in VASP, with Bader charges by critic2, 2 runs (114 to 115 atoms): 701 to 1,296 s each on 32 vCPUs (Intel Xeon).", "PBEsol, LDA, RPBE single points of a capacitor in VASP, 2 runs (114 to 115 atoms): 815 to 1,042 s each on 32 vCPUs (AMD EPYC).", "PBEsol single point of a capacitor in VASP, 2 runs (114 to 115 atoms): 1,088 to 1,480 s each on 32 vCPUs (AMD EPYC).", "r²SCAN+rVV10 single point of a capacitor with spin in VASP, 2 runs (114 to 115 atoms): 1,820 to 1,982 s each on 32 vCPUs (AMD EPYC, Intel Xeon).", "tighter r²SCAN+rVV10 single point of a capacitor with spin in VASP (115 atoms): 5,605 s on 32 vCPUs (AMD EPYC).", "TASK single point of a capacitor in VASP (114 atoms): 727 s on 32 vCPUs (Intel Xeon).", "r²SCAN+rVV10 band edges and Berry phase of a crystal that repeats the film's middle in VASP (12 atoms): 73 s on 32 vCPUs (AMD EPYC)."]}